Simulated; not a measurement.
{"material": "Pa-3 PdAs₂(100) on Cmcm BaZnOS(010)", "family": "metals on semiconductors and insulators", "design": {"substrate": "BaZnOS", "film": "PdAs2", "fit": 1}, "method": "One abrupt interface between two stoichiometric slabs in vacuum, at 0 K, with the film strained to the substrate. Indices are on the axes of each space group's standard setting. Each crystal was relaxed beforehand in r²SCAN+rVV10 in VASP. The learned potential PET-MAD ranked its faces and endings, and with D3 chose the arrangement, and but for magnetic metals and some other magnets set the film's thinning and inner displacements and each slab's far face, which DFT holds as they are. r²SCAN+rVV10 in our DFT code (PAW, 480 eV, dipole correction) relaxed up to 6 Å on each side of the interface, and the same atoms of each slab alone, for up to three pairs of endings. The values are those of the pair with the highest work of separation less the cost of its two cuts, which is the potential's less what the bare slabs gain in DFT. Band edges are those of the unstrained bulk crystals in HSE06, plus any spin–orbit shift from r²SCAN in VASP, lined up by the atoms' potentials in each slab's middle, and followed to the interface along any field there.", "check_against_measurements": {"summary": "The barriers were compared with published measurements on 249 pairs, whatever face was measured and with a pair's two barriers related by its measured gap, and were 0.45 eV off for electrons and 0.53 for holes (root mean square), with the largest misses on wide gaps. Their differences between two substrates under one metal beat predicting none, though for electrons only narrowly without the gaps of over 5 eV, but those between two metals on one substrate didn't: they were 0.44 eV off against 0.38, though 70% of those measured at 0.2 eV or more had the right sign. The works were compared with those of 62 pairs, mostly from liquid drops on ceramics or glass and then raised by 28% (the median by which the solid metals' calculated surface energies exceed their liquids' measured surface tensions), and were 0.76 J/m² too high on average, most of all on nitrides, SiC and diamond, and their differences were worse than predicting none (1.04 against 0.54 J/m²). The dipole is unchecked. Where two metals' barriers were calculated to differ by 0.65 eV or more, the measured difference was typically a third of that, so a ranking of metals is the calculation's, and may not hold in real contacts. The 25 electron barriers that were calculated at 0.6 eV or less, with 1.5 eV or more for holes, were 0.5 eV too low on average. About a fifth of the library was added after this comparison: most of its magnets, ordered alloys and semimetals, every crystal of over 24 atoms, and those with Pr, Nd or a noble gas. Eleven electron barriers with those metals, seven of them Cr's, were then 0.77 eV off, or 0.43 without Cr on BN, which was 2.2 eV too low. Three more were stopped unfinished.", "properties": {"electron barrier": {"bar": "missed, with an error in a change of substrate of 0.63 eV, against a bar of 0.40 and 1.31 for predicting no change", "least_change_taken_as_resolved": "0.65 eV"}, "hole barrier": {"bar": "missed, with an error in a change of substrate of 0.80 eV, against a bar of 0.40 and 1.71 for predicting no change", "least_change_taken_as_resolved": "0.8 eV"}}, "failed": {"a barrier's change between two metals on one substrate": "an error of 0.44 eV, against a bar of 0.40 and 0.38 for predicting no change", "work of separation": "an error in a change of 1.04 J/m², against a bar of 0.45 and 0.54 for predicting no change"}}, "known_limit": "Against measurements of liquid metals on crystals with a gap, this method's works of separation did worse than predicting no change. They are those of ideal, clean faces, and can be many times the measured ones, above all on diamond, SiC and nitrides. Our DFT code often warns that a k-mesh, which is shifted off Γ, lacks the crystal's symmetry. For 107 bulk crystals with that warning, the HSE06 gaps were within 0.1 eV of VASP's. Its effect on the slabs is untested.", "warnings": ["Nothing tests how far the two crystals would react in time, or whether this interface could be grown. Other faces, endings or oxygen contents can give very different values."], "substrate": {"formula": "BaZnOS", "space_group": "Cmcm", "lattice_lengths_A": [3.932, 12.838, 6.094], "face": "(010)", "cells_in_the_ending": 1, "outer_planes_before_relaxing": "S, BaZn at 1.2 Å, O₂ at 2.5 Å", "on_the_relaxed_bare_face": "each element's outermost atom lies at a depth of 0.0 Å for S, 1.2 Å for Zn, 1.2 Å for Ba and 2.5 Å for O", "hse06_gap_eV": 3.38, "r2scan_rvv10_gap_without_spin_orbit_coupling_eV": 2.62, "spin_orbit_coupling_included": true, "bare_ionisation_energy_eV": 6.26, "bare_electron_affinity_eV": 2.88}, "film": {"formula": "PdAs2", "space_group": "Pa-3", "lattice_lengths_A": [6.01, 6.01, 6.01], "face": "(100)", "cells_in_the_ending": 1, "outer_planes_before_relaxing": "As₂, Pd₂ at 0.7 Å, As₂ at 1.4 Å", "on_the_relaxed_bare_face": "each element's outermost atom lies at a depth of 0.0 Å for As and 0.8 Å for Pd", "note": "The lattice lengths are the unstrained crystal's, and the bare levels the strained film's.", "bare_work_function_eV": 5.15}, "fit": "2 cells of PdAs₂(100) on 3 of BaZnOS(010), with [010] along [001], in 71.9 Å² and 120 atoms; the film is strained by +1.4% and −1.9% in the plane and +0.4% along its normal", "values": {"electron_barrier_eV": 1.23, "hole_barrier_eV": 2.15, "work_of_separation_J_per_m2": 0.65, "shortest_distance_across_A": 2.43, "interface_dipole_eV": 1.04}, "standard_errors": {}, "definitions": {"electron_barrier_eV": "The substrate's conduction edge less the Fermi level.", "hole_barrier_eV": "The Fermi level less the substrate's valence edge.", "work_of_separation_J_per_m2": "The energy to part the interface into two relaxed slabs, with the film still strained.", "shortest_distance_across_A": "The shortest distance between an atom of the substrate and one of the film.", "interface_dipole_eV": "How far joining raises the film's levels against the substrate's, from where a common vacuum level puts them."}, "search": ["the learned potential PET-MAD, with D3's dispersion, relaxed 32 placings, and has a work of separation of 0.74 J/m² for this one", "BaZnOS ends, before relaxing and in one cell of its face, in S, BaZn at 1.2 Å, O₂ at 2.5 Å", "PdAs₂ ends, before relaxing and in one cell of its face, in As₂, Pd₂ at 0.7 Å, As₂ at 1.4 Å"], "other_endings": [], "bonding": "shortest distance across 2.43 Å (As–S, the film's atom first); contacts within 1.17 times their covalent radii and 0.7 Å of both atoms' shortest: As–S 1.4 per nm² at 2.43 Å, Pd–S 1.4 per nm² at 2.70 Å, As–Ba 5.6 per nm² at 3.21–3.87 Å, Pd–Ba 1.4 per nm² at 3.74 Å", "structure": {"cell_A": [[0.0, 6.094, 0.0], [-11.796, 0.0, 0.0], [0.0, 0.0, 43.2]], "symbols": "S Ba Zn O O Zn Ba S S Ba Zn O O Zn Ba S S Ba Zn O O Zn Ba S S Ba Zn O O Zn Ba S S Ba Zn O O Zn Ba S S Ba Zn O O Zn Ba S S Ba Zn O O Zn Ba S S Ba Zn O O Zn Ba S S Ba Zn O O Zn Ba S As As Pd Pd As As As As Pd Pd As As As As Pd Pd As As As As Pd Pd As As As As Pd Pd As As As As Pd Pd As As As As Pd Pd As As As As Pd Pd As As", "substrate_atoms": 72, "positions_from_the_learned_potential_A": [[-5.9, 1.52, 6.59], [-5.9, 4.57, 7.75], [-7.87, 1.52, 7.75], [-7.87, 3.07, 9.05], [-7.87, 6.06, 9.04], [-3.93, 4.57, 10.34], [-5.89, 1.53, 10.39], [-5.9, 4.57, 11.53], [-7.86, 1.52, 12.98], [-7.86, 4.57, 14.1], [-5.9, 1.52, 14.2], [-5.9, 3.05, 15.47], [-5.9, 0.0, 15.47], [-5.9, 4.57, 16.73], [-3.93, 1.52, 16.84], [-7.86, 4.57, 17.95], [-5.91, 1.52, 19.35], [-5.9, 4.55, 20.48], [-7.84, 1.51, 20.62], [-7.86, 3.0, 21.9], [-7.76, 6.09, 21.88], [-3.9, 4.54, 23.09], [-5.9, 1.45, 23.29], [-5.89, 4.47, 24.3], [-1.97, 1.52, 6.59], [-1.96, 4.57, 7.75], [-3.93, 1.52, 7.75], [-3.94, 3.07, 9.05], [-3.93, 6.06, 9.04], [-0.0, 4.57, 10.34], [-1.96, 1.53, 10.39], [-1.97, 4.57, 11.53], [-3.93, 1.52, 12.98], [-3.93, 4.57, 14.1], [-1.97, 1.52, 14.2], [-1.97, 3.05, 15.47], [-1.97, 0.0, 15.47], [-1.97, 4.57, 16.73], [-0.0, 1.52, 16.84], [-3.93, 4.57, 17.95], [-1.96, 1.52, 19.42], [-1.95, 4.58, 20.51], [-3.97, 1.5, 20.59], [-3.96, 3.0, 21.87], [-4.03, 6.08, 21.86], [-0.01, 4.59, 23.23], [-1.95, 1.56, 23.17], [-2.04, 4.65, 24.33], [-9.83, 1.52, 6.59], [-9.83, 4.57, 7.75], [-0.0, 1.52, 7.75], [-0.0, 3.07, 9.05], [-0.0, 6.06, 9.04], [-7.86, 4.57, 10.34], [-9.83, 1.53, 10.39], [-9.83, 4.57, 11.53], [-11.8, 1.52, 12.98], [-11.8, 4.57, 14.1], [-9.83, 1.52, 14.2], [-9.83, 3.05, 15.47], [-9.83, 0.0, 15.47], [-9.83, 4.57, 16.73], [-7.86, 1.52, 16.84], [-11.8, 4.57, 17.95], [-9.82, 1.53, 19.41], [-9.84, 4.59, 20.52], [-11.78, 1.54, 20.63], [-11.79, 3.08, 21.9], [-11.78, 0.02, 21.9], [-7.88, 4.55, 23.12], [-9.86, 1.61, 23.24], [-9.76, 4.74, 24.34], [-8.45, 4.82, 36.61], [-11.4, 0.17, 36.61], [-9.21, 0.92, 35.84], [-0.37, 4.07, 35.84], [-9.86, 3.31, 35.35], [-6.9, 1.68, 35.36], [-6.98, 4.74, 33.61], [-9.93, 0.24, 33.61], [-0.41, 0.98, 32.93], [-9.26, 4.01, 32.93], [-11.53, 3.29, 32.23], [-8.58, 1.7, 32.24], [-8.59, 4.74, 30.61], [-11.51, 0.22, 30.63], [-9.26, 0.97, 29.91], [-0.4, 4.0, 29.93], [-9.92, 3.29, 29.18], [-7.0, 1.72, 29.27], [-7.03, 4.83, 27.58], [-9.9, 0.26, 27.54], [-0.42, 0.91, 27.04], [-9.3, 3.98, 26.89], [-11.53, 3.05, 26.24], [-8.5, 1.7, 26.18], [-2.55, 4.82, 36.61], [-5.5, 0.17, 36.61], [-3.31, 0.92, 35.84], [-6.26, 4.07, 35.84], [-3.96, 3.31, 35.35], [-1.01, 1.68, 35.36], [-1.08, 4.74, 33.61], [-4.03, 0.24, 33.61], [-6.31, 0.98, 32.93], [-3.36, 4.01, 32.93], [-5.63, 3.29, 32.23], [-2.68, 1.7, 32.24], [-2.67, 4.74, 30.62], [-5.64, 0.26, 30.63], [-3.36, 0.96, 29.94], [-6.31, 4.05, 29.91], [-4.02, 3.29, 29.24], [-1.09, 1.67, 29.27], [-1.0, 4.63, 27.58], [-4.02, 0.25, 27.57], [-6.3, 1.05, 26.97], [-3.27, 4.01, 26.97], [-5.54, 3.33, 26.41], [-2.65, 1.69, 26.27]], "relaxed_positions_A": [[-5.9, 1.52, 6.59], [-5.9, 4.57, 7.75], [-7.87, 1.52, 7.75], [-7.87, 3.07, 9.05], [-7.87, 6.06, 9.04], [-3.93, 4.57, 10.34], [-5.89, 1.53, 10.39], [-5.9, 4.57, 11.53], [-7.86, 1.52, 12.98], [-7.86, 4.57, 14.1], [-5.9, 1.52, 14.2], [-5.9, 3.05, 15.47], [-5.9, 0.0, 15.47], [-5.9, 4.57, 16.73], [-3.93, 1.52, 16.84], [-7.86, 4.57, 17.95], [-5.91, 1.52, 19.36], [-5.9, 4.55, 20.49], [-7.85, 1.52, 20.62], [-7.87, 3.02, 21.9], [-7.77, 6.09, 21.87], [-3.91, 4.55, 23.1], [-5.91, 1.46, 23.28], [-5.89, 4.49, 24.29], [-1.97, 1.52, 6.59], [-1.96, 4.57, 7.75], [-3.93, 1.52, 7.75], [-3.94, 3.07, 9.05], [-3.93, 6.06, 9.04], [-0.0, 4.57, 10.34], [-1.96, 1.53, 10.39], [-1.97, 4.57, 11.53], [-3.93, 1.52, 12.98], [-3.93, 4.57, 14.1], [-1.97, 1.52, 14.2], [-1.97, 3.05, 15.47], [-1.97, 0.0, 15.47], [-1.97, 4.57, 16.73], [0.0, 1.52, 16.84], [-3.93, 4.57, 17.95], [-1.96, 1.52, 19.42], [-1.95, 4.58, 20.52], [-3.97, 1.51, 20.59], [-3.95, 3.01, 21.86], [-4.02, 6.09, 21.86], [-0.01, 4.6, 23.24], [-1.96, 1.56, 23.17], [-2.04, 4.64, 24.35], [-9.83, 1.52, 6.59], [-9.83, 4.57, 7.75], [-0.0, 1.52, 7.75], [-0.0, 3.07, 9.05], [-0.0, 6.06, 9.04], [-7.86, 4.57, 10.34], [-9.83, 1.53, 10.39], [-9.83, 4.57, 11.53], [-11.8, 1.52, 12.98], [-11.8, 4.57, 14.1], [-9.83, 1.52, 14.2], [-9.83, 3.05, 15.47], [-9.83, 0.0, 15.47], [-9.83, 4.57, 16.73], [-7.86, 1.52, 16.84], [-11.8, 4.57, 17.95], [-9.83, 1.54, 19.42], [-9.84, 4.6, 20.53], [-11.79, 1.54, 20.64], [-11.79, 3.08, 21.9], [-11.79, 0.02, 21.91], [-7.88, 4.56, 23.13], [-9.86, 1.62, 23.23], [-9.75, 4.76, 24.36], [-8.45, 4.83, 36.6], [-11.4, 0.18, 36.6], [-9.21, 0.93, 35.83], [-0.37, 4.07, 35.83], [-9.86, 3.32, 35.34], [-6.91, 1.69, 35.34], [-6.98, 4.75, 33.59], [-9.93, 0.25, 33.59], [-0.42, 0.99, 32.91], [-9.26, 4.02, 32.92], [-11.53, 3.29, 32.22], [-8.58, 1.71, 32.22], [-8.59, 4.74, 30.59], [-11.53, 0.24, 30.62], [-9.27, 0.96, 29.9], [-0.4, 4.0, 29.92], [-9.94, 3.29, 29.18], [-7.01, 1.72, 29.25], [-7.02, 4.79, 27.57], [-9.89, 0.25, 27.55], [-0.41, 0.86, 27.08], [-9.29, 3.96, 26.9], [-11.5, 3.0, 26.27], [-8.47, 1.68, 26.17], [-2.56, 4.83, 36.6], [-5.5, 0.18, 36.6], [-3.31, 0.93, 35.83], [-6.27, 4.07, 35.83], [-3.96, 3.32, 35.34], [-1.01, 1.69, 35.34], [-1.09, 4.75, 33.59], [-4.04, 0.25, 33.59], [-6.31, 0.99, 32.91], [-3.36, 4.02, 32.92], [-5.63, 3.29, 32.22], [-2.68, 1.71, 32.22], [-2.67, 4.74, 30.61], [-5.66, 0.28, 30.62], [-3.38, 0.95, 29.93], [-6.32, 4.05, 29.89], [-4.02, 3.29, 29.25], [-1.11, 1.67, 29.27], [-0.99, 4.59, 27.59], [-4.02, 0.23, 27.59], [-6.28, 1.01, 26.98], [-3.26, 3.98, 26.98], [-5.52, 3.31, 26.39], [-2.64, 1.66, 26.31]], "largest_force_eV_per_A": 0.02}, "run_times": ["structure search with the learned potential PET-MAD and D3 (120 atoms): 157 s on 16 vCPUs (AMD EPYC).", "r²SCAN+rVV10 potentials and edges of a bulk crystal in our DFT code (8 atoms): 7 s on 16 vCPUs (Intel Xeon).", "HSE06 band edges of a bulk crystal in our DFT code (8 atoms): 10 s on 16 vCPUs (AMD EPYC).", "r²SCAN+rVV10 relaxation of a slab in our DFT code, 3 runs (48 to 120 atoms): 72 to 836 s each on 16 vCPUs (AMD EPYC, Intel Xeon).", "r²SCAN+rVV10 single point of a slab in our DFT code, 3 runs (48 to 120 atoms): 56 to 821 s each on 16 vCPUs (AMD EPYC, Intel Xeon)."]}